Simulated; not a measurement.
{"series": "Adsorption of the methylsilanes on fluorinated bixbyite Y₂O₃(111), with 3.1 bridging F per nm²", "what_changes": "the number of methyl groups", "about": "These values are gathered from the members' own records, and the series may have further members that aren't given here. A pair of members is compared in the methods that have both. The methods disagree on it if two put it in opposite orders, each by more than any stated margin, and it's otherwise too close to tell if one is within that margin. Signs are counted likewise. A percentage is null where the mean size is within the margin. Agreement between methods doesn't show that they're right.", "quantities": [{"quantity": "adsorption energy, in eV", "methods_and_checks": ["Plane-wave PAW DFT, with one adsorbate in a periodic slab's cell. A learned potential proposed the poses, r²SCAN+rVV10 relaxed the best, and the other functionals took its lowest structure, which they relaxed again on metals and left as it was elsewhere, so another form may be lower in them. Each value is for the lowest structure found in which the adsorbate stays whole, counted from the clean slab and the free adsorbate, and is negative for binding. A member that reacted in every start, or in effect in its lowest structure, is missing. Reactions weren't searched for and no barrier was calculated, so a member with no remark on a lower product may be only metastable too. Members can also differ in their cell, as each one's coverage shows, and unlike surfaces in their slab's thickness and in how fully they're ended."], "members": [{"member": "SiH4", "note": "0.5 per nm²; Si bonded to the surface's O at 1.80 Å; its class is unchecked against measurements", "r²SCAN+rVV10": -0.67, "rev-vdW-DF2": -0.41, "RPBE-D3": -0.18, "HSE06-D3": -0.79, "ωB97M-V": -0.64}, {"member": "SiHMe3", "note": "0.5 per nm²; H partly bonded to the surface's Y at 2.70 Å; its class is unchecked against measurements", "r²SCAN+rVV10": -0.88, "rev-vdW-DF2": -0.75, "RPBE-D3": -0.85, "HSE06-D3": -1.14, "ωB97M-V": -0.9}, {"member": "SiMe4", "note": "0.5 per nm²; C bonded to the surface's Y at 3.05 Å; its class is unchecked against measurements", "r²SCAN+rVV10": -0.69, "rev-vdW-DF2": -0.57, "RPBE-D3": -0.66, "HSE06-D3": -0.91, "ωB97M-V": -0.71}], "agreement": {"margin": 0.05, "all methods": {"on_each_member's_sign": {"agree": 3, "disagree": 0}, "on_each_pair's_order": {"agree": 2, "disagree": 0, "too_close_to_tell": 1}}, "rev-vdW-DF2 against r²SCAN+rVV10": {"on_each_member's_sign": {"agree": 3, "disagree": 0}, "on_each_pair's_order": {"agree": 2, "disagree": 0, "too_close_to_tell": 1}, "mean_difference": 0.17, "mean_absolute_difference_as_percent_of_the_mean_size": 22.8, "mean_absolute_difference_in_changes_between_members_as_percent_of_their_mean_size": 66.7}, "RPBE-D3 against r²SCAN+rVV10": {"on_each_member's_sign": {"agree": 3, "disagree": 0}, "on_each_pair's_order": {"agree": 2, "disagree": 0, "too_close_to_tell": 1}, "mean_difference": 0.183, "mean_absolute_difference_as_percent_of_the_mean_size": 24.6, "mean_absolute_difference_in_changes_between_members_as_percent_of_their_mean_size": 219.0}, "HSE06-D3 against r²SCAN+rVV10": {"on_each_member's_sign": {"agree": 3, "disagree": 0}, "on_each_pair's_order": {"agree": 2, "disagree": 0, "too_close_to_tell": 1}, "mean_difference": -0.2, "mean_absolute_difference_as_percent_of_the_mean_size": 26.8, "mean_absolute_difference_in_changes_between_members_as_percent_of_their_mean_size": 66.7}, "ωB97M-V against r²SCAN+rVV10": {"on_each_member's_sign": {"agree": 3, "disagree": 0}, "on_each_pair's_order": {"agree": 2, "disagree": 0, "too_close_to_tell": 1}, "mean_difference": -0.00333, "mean_absolute_difference_as_percent_of_the_mean_size": 3.1, "mean_absolute_difference_in_changes_between_members_as_percent_of_their_mean_size": 23.8}}}]}